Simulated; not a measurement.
{"material": "C2/m Ga₂O₃(100) on P6₃mc InN(11-20)", "family": "junctions of semiconductors and insulators", "design": {"substrate": "InN", "film": "Ga2O3", "fit": 1}, "method": "One abrupt interface between two stoichiometric slabs in vacuum, at 0 K, with the film strained to the substrate. Indices are on the axes of each space group's standard setting. Each crystal was relaxed beforehand in r²SCAN+rVV10 in VASP. The learned potential PET-MAD ranked its faces and endings, and with D3 chose the arrangement, and but for magnetic metals and some other magnets set the film's thinning and inner displacements and each slab's far face, which DFT holds as they are. r²SCAN+rVV10 in our DFT code (PAW, 480 eV, dipole correction) relaxed up to 6 Å on each side of the interface, and the same atoms of each slab alone, for up to three pairs of endings. The values are those of the pair with the highest work of separation less the cost of its two cuts, which is the potential's less what the bare slabs gain in DFT. Band edges are those of the unstrained bulk crystals in HSE06, plus any spin–orbit shift from r²SCAN in VASP, lined up by the atoms' potentials in each slab's middle, and followed to the interface along any field there.", "check_against_measurements": {"summary": "The valence offsets were compared with published measurements on 103 pairs, whatever face was measured, and the conduction offsets on 40, many of them derived from measured gaps. They were 0.91 and 0.93 eV off (root mean square). Half of the valence offsets were within 0.38 eV, but 19 missed by over 1 eV, and the worst by 3.9 eV. Sorted afterwards, those with a face that is said to be made neutral by a partly filled plane, or with a warning of a field, did no better than predicting no change, and those with a gap of over 6 eV were about 1.2 eV off. The work and the dipole are unchecked. About a fifth of the library was added after this comparison: most of its magnets, ordered alloys and semimetals, every crystal of over 24 atoms, and those with Pr, Nd or a noble gas.", "properties": {"valence offset": {"bar": "missed, with a mean error in a change of 0.92 eV, against a bar of 0.35 and 1.76 for predicting no change", "least_change_taken_as_resolved": "0.95 eV"}, "conduction offset": {"bar": "missed, with a mean error in a change of 0.70 eV, against a bar of 0.35 and 1.42 for predicting no change", "least_change_taken_as_resolved": "0.95 eV"}}}, "known_limit": "Our DFT code often warns that a k-mesh, which is shifted off Γ, lacks the crystal's symmetry. For 107 bulk crystals with that warning, the HSE06 gaps were within 0.1 eV of VASP's. Its effect on the slabs is untested.", "warnings": ["Nothing tests how far the two crystals would react in time, or whether this interface could be grown. Other faces, endings or oxygen contents can give very different values."], "caution": "Some of these results are doubtful; see the notes after them.", "substrate": {"formula": "InN", "space_group": "P6_3mc", "lattice_lengths_A": [3.54, 3.54, 5.723], "face": "(11-20)", "cells_in_the_ending": 1, "outer_planes_before_relaxing": "In₂N₂, In₂N₂ at 1.8 Å", "on_the_relaxed_bare_face": "each element's outermost atom lies at a depth of 0.0 Å for N and 0.2 Å for In", "hse06_gap_eV": 0.68, "r2scan_rvv10_gap_without_spin_orbit_coupling_eV": 0.04, "spin_orbit_coupling_included": true, "bare_ionisation_energy_eV": 5.96, "bare_electron_affinity_eV": 5.27}, "film": {"formula": "Ga2O3", "space_group": "C2/m", "lattice_lengths_A": [12.235, 3.04, 5.807], "face": "(100)", "cells_in_the_ending": 1, "outer_planes_before_relaxing": "GaO₂, Ga at 1.0 Å, O₂ at 2.1 Å", "on_the_relaxed_bare_face": "each element's outermost atom lies at a depth of 0.0 Å for O and 0.3 Å for Ga", "note": "The lattice lengths are the unstrained crystal's, and the bare levels the strained film's.", "hse06_gap_eV": 4.17, "r2scan_rvv10_gap_without_spin_orbit_coupling_eV": 2.97, "spin_orbit_coupling_included": true, "bare_ionisation_energy_eV": 8.14, "bare_electron_affinity_eV": 3.97}, "fit": "2 cells of Ga₂O₃(100) on 1 of InN(11-20), with [001] along [0001], in 35.1 Å² and 132 atoms; the film is strained by +0.9% and −1.4% in the plane and +0.5% along its normal", "values": {"valence_offset_eV": -1.85, "conduction_offset_eV": 1.64, "work_of_separation_J_per_m2": 0.89, "shortest_distance_across_A": 2.05, "interface_dipole_eV": 0.33, "alignment": "straddling (type I), with the lower conduction edge in InN and the higher valence edge in InN"}, "standard_errors": {}, "definitions": {"valence_offset_eV": "The film's valence edge less the substrate's.", "conduction_offset_eV": "The film's conduction edge less the substrate's.", "work_of_separation_J_per_m2": "The energy to part the interface into two relaxed slabs, with the film still strained.", "shortest_distance_across_A": "The shortest distance between an atom of the substrate and one of the film.", "interface_dipole_eV": "How far joining raises the film's levels against the substrate's, from where a common vacuum level puts them."}, "search": ["the learned potential PET-MAD, with D3's dispersion, relaxed 32 placings, and has a work of separation of 0.81 J/m² for this one", "InN ends, before relaxing and in one cell of its face, in In₂N₂, In₂N₂ at 1.8 Å", "Ga₂O₃ ends, before relaxing and in one cell of its face, in GaO₂, Ga at 1.0 Å, O₂ at 2.1 Å"], "other_endings": [], "bonding": "shortest distance across 2.05 Å (Ga–N, the film's atom first); contacts within 1.17 times their covalent radii and 0.7 Å of both atoms' shortest: Ga–N 2.8 per nm² at 2.05 Å, O–In 2.8 per nm² at 2.35 Å", "structure": {"cell_A": [[5.723, 0.0, 0.0], [0.0, 6.132, 0.0], [0.0, 0.0, 60.48]], "symbols": "In In N N In In N N In In N N In In N N In In N N In In N N In In N N In In N N In In N N In In N N In In N N In In N N In In N N O O Ga Ga O O Ga Ga O O O O Ga Ga O O Ga Ga O O O O Ga Ga O O Ga Ga O O O O Ga Ga O O Ga Ga O O O O Ga Ga O O Ga Ga O O O O Ga Ga O O Ga Ga O O O O Ga Ga O O Ga Ga O O O O Ga Ga O O Ga Ga O O", "substrate_atoms": 52, "positions_from_the_learned_potential_A": [[5.6, 3.88, 7.81], [2.74, 2.25, 7.81], [3.57, 4.13, 7.56], [0.71, 2.0, 7.56], [0.01, 0.99, 9.31], [2.87, 5.14, 9.31], [3.57, 1.03, 9.35], [0.71, 5.1, 9.36], [0.0, 4.08, 11.15], [2.87, 2.05, 11.15], [3.56, 4.1, 11.11], [0.7, 2.03, 11.11], [0.01, 1.02, 12.89], [2.87, 5.11, 12.89], [3.57, 1.02, 12.89], [0.7, 5.11, 12.89], [0.01, 4.09, 14.66], [2.87, 2.04, 14.66], [3.57, 4.09, 14.66], [0.7, 2.04, 14.66], [0.01, 1.02, 16.43], [2.87, 5.11, 16.43], [3.57, 1.02, 16.43], [0.7, 5.11, 16.43], [0.01, 4.09, 18.2], [2.87, 2.04, 18.2], [3.57, 4.09, 18.2], [0.7, 2.04, 18.2], [0.01, 1.02, 19.97], [2.87, 5.11, 19.97], [3.57, 1.02, 19.97], [0.7, 5.11, 19.97], [0.01, 4.09, 21.74], [2.87, 2.04, 21.74], [3.57, 4.09, 21.74], [0.7, 2.04, 21.74], [0.01, 1.02, 23.51], [2.87, 5.11, 23.51], [3.57, 1.02, 23.51], [0.7, 5.11, 23.51], [0.0, 4.06, 25.27], [2.87, 2.06, 25.25], [3.57, 4.09, 25.24], [0.7, 2.01, 25.33], [0.02, 0.95, 27.14], [2.87, 5.14, 27.01], [3.59, 1.02, 27.02], [0.71, 5.07, 27.07], [5.6, 3.88, 28.67], [2.8, 2.23, 28.57], [3.58, 4.12, 28.65], [0.77, 1.96, 28.89], [0.73, 1.81, 52.92], [3.97, 1.81, 52.91], [5.21, 0.28, 52.65], [2.34, 1.81, 52.01], [2.33, 0.28, 50.96], [5.24, 0.28, 50.76], [5.21, 1.81, 49.76], [2.44, 3.34, 49.01], [3.61, 1.81, 48.89], [1.06, 1.81, 48.81], [2.22, 0.27, 47.0], [5.36, 3.36, 46.89], [0.82, 1.83, 46.83], [3.78, 0.28, 45.97], [3.74, 1.81, 44.95], [0.97, 1.82, 44.9], [0.94, 0.29, 43.87], [3.89, 1.8, 43.01], [5.08, 0.27, 42.95], [2.49, 0.3, 42.85], [3.66, 1.8, 41.02], [1.07, 1.83, 40.92], [2.26, 0.3, 40.86], [5.21, 1.81, 40.0], [5.18, 0.28, 38.98], [2.41, 0.29, 38.93], [2.37, 1.82, 37.9], [5.33, 3.33, 37.04], [0.79, 1.8, 36.98], [3.93, 1.83, 36.88], [5.08, 0.3, 35.06], [2.52, 3.34, 34.95], [3.72, 1.82, 34.88], [0.93, 0.33, 34.09], [0.89, 1.8, 32.98], [3.85, 1.82, 32.91], [3.82, 0.27, 31.9], [0.87, 1.78, 30.95], [2.24, 0.28, 30.93], [5.41, 0.2, 30.95], [0.73, 4.88, 52.92], [3.97, 4.88, 52.91], [5.21, 3.34, 52.65], [2.34, 4.87, 52.01], [2.33, 3.34, 50.96], [5.24, 3.34, 50.76], [5.21, 4.88, 49.76], [2.44, 0.28, 49.01], [3.61, 4.87, 48.89], [1.06, 4.88, 48.81], [2.22, 3.33, 47.0], [5.36, 0.3, 46.89], [0.82, 4.9, 46.83], [3.78, 3.34, 45.97], [3.74, 4.88, 44.95], [0.97, 4.89, 44.9], [0.94, 3.35, 43.87], [3.89, 4.87, 43.01], [5.08, 3.33, 42.95], [2.49, 3.36, 42.85], [3.66, 4.87, 41.02], [1.07, 4.9, 40.92], [2.26, 3.36, 40.86], [5.21, 4.88, 40.0], [5.18, 3.34, 38.98], [2.41, 3.35, 38.93], [2.37, 4.88, 37.9], [5.33, 0.27, 37.04], [0.79, 4.87, 36.98], [3.93, 4.9, 36.88], [5.09, 3.34, 35.05], [2.52, 0.31, 34.97], [3.69, 4.89, 34.9], [0.93, 3.3, 34.06], [0.91, 4.89, 33.15], [3.8, 4.89, 32.96], [3.79, 3.38, 31.92], [1.03, 4.93, 31.31], [2.17, 3.35, 31.04], [5.39, 3.46, 30.96]], "relaxed_positions_A": [[5.6, 3.88, 7.81], [2.74, 2.25, 7.81], [3.57, 4.13, 7.56], [0.71, 2.0, 7.56], [0.01, 0.99, 9.31], [2.87, 5.14, 9.31], [3.57, 1.03, 9.35], [0.71, 5.1, 9.36], [0.0, 4.08, 11.15], [2.87, 2.05, 11.15], [3.56, 4.1, 11.11], [0.7, 2.03, 11.11], [0.01, 1.02, 12.89], [2.87, 5.11, 12.89], [3.57, 1.02, 12.89], [0.7, 5.11, 12.89], [0.01, 4.09, 14.66], [2.87, 2.04, 14.66], [3.57, 4.09, 14.66], [0.7, 2.04, 14.66], [0.01, 1.02, 16.43], [2.87, 5.11, 16.43], [3.57, 1.02, 16.43], [0.7, 5.11, 16.43], [0.01, 4.09, 18.2], [2.87, 2.04, 18.2], [3.57, 4.09, 18.2], [0.7, 2.04, 18.2], [0.01, 1.02, 19.97], [2.87, 5.11, 19.97], [3.57, 1.02, 19.97], [0.7, 5.11, 19.97], [0.01, 4.09, 21.74], [2.87, 2.04, 21.74], [3.57, 4.09, 21.74], [0.7, 2.04, 21.74], [0.01, 1.02, 23.51], [2.87, 5.11, 23.51], [3.57, 1.02, 23.51], [0.7, 5.11, 23.51], [0.0, 4.06, 25.27], [2.87, 2.04, 25.26], [3.57, 4.07, 25.23], [0.7, 2.01, 25.33], [0.02, 0.95, 27.13], [2.86, 5.1, 27.01], [3.59, 0.98, 27.02], [0.71, 5.06, 27.06], [5.6, 3.89, 28.67], [2.81, 2.16, 28.61], [3.57, 4.06, 28.66], [0.76, 1.97, 28.9], [0.73, 1.84, 52.92], [3.97, 1.84, 52.91], [5.21, 0.3, 52.65], [2.35, 1.84, 52.01], [2.33, 0.3, 50.96], [5.24, 0.3, 50.76], [5.21, 1.84, 49.76], [2.44, 3.37, 49.01], [3.62, 1.84, 48.89], [1.06, 1.84, 48.81], [2.23, 0.29, 47.0], [5.36, 3.39, 46.89], [0.83, 1.86, 46.83], [3.78, 0.31, 45.98], [3.75, 1.84, 44.95], [0.97, 1.85, 44.9], [0.94, 0.31, 43.87], [3.89, 1.83, 43.01], [5.08, 0.29, 42.95], [2.49, 0.32, 42.85], [3.66, 1.83, 41.02], [1.07, 1.86, 40.92], [2.26, 0.32, 40.86], [5.22, 1.84, 40.0], [5.18, 0.3, 38.98], [2.41, 0.31, 38.93], [2.38, 1.85, 37.9], [5.33, 3.36, 37.04], [0.8, 1.83, 36.98], [3.93, 1.86, 36.88], [5.08, 0.32, 35.06], [2.52, 3.36, 34.95], [3.72, 1.85, 34.88], [0.93, 0.36, 34.09], [0.89, 1.83, 32.98], [3.84, 1.85, 32.92], [3.82, 0.31, 31.91], [0.85, 1.81, 30.94], [2.25, 0.31, 30.92], [5.41, 0.22, 30.96], [0.73, 4.9, 52.92], [3.97, 4.9, 52.91], [5.21, 3.37, 52.65], [2.35, 4.9, 52.01], [2.33, 3.37, 50.96], [5.24, 3.37, 50.76], [5.21, 4.9, 49.76], [2.44, 0.3, 49.01], [3.62, 4.9, 48.89], [1.06, 4.9, 48.81], [2.23, 3.36, 47.0], [5.36, 0.32, 46.89], [0.83, 4.92, 46.83], [3.78, 3.37, 45.98], [3.75, 4.9, 44.95], [0.97, 4.91, 44.9], [0.94, 3.38, 43.87], [3.89, 4.89, 43.01], [5.08, 3.36, 42.95], [2.49, 3.39, 42.85], [3.66, 4.89, 41.02], [1.07, 4.92, 40.92], [2.26, 3.39, 40.86], [5.22, 4.9, 40.0], [5.18, 3.37, 38.98], [2.41, 3.38, 38.93], [2.38, 4.91, 37.9], [5.33, 0.29, 37.04], [0.8, 4.89, 36.98], [3.93, 4.92, 36.88], [5.09, 3.37, 35.05], [2.52, 0.33, 34.97], [3.69, 4.91, 34.9], [0.93, 3.33, 34.05], [0.92, 4.92, 33.15], [3.8, 4.93, 32.96], [3.78, 3.41, 31.92], [1.02, 4.95, 31.31], [2.16, 3.38, 31.06], [5.39, 3.49, 30.97]], "largest_force_eV_per_A": 0.067}, "notes_on_the_results": {"warnings": ["r²SCAN all but closes InN's gap, so its edges are less sure."]}, "run_times": ["structure search with the learned potential PET-MAD and D3 (132 atoms): 215 s on 16 vCPUs (Intel Xeon).", "r²SCAN+rVV10 potentials and edges of a bulk crystal in our DFT code, 2 runs (4 to 10 atoms): 4 to 6 s each on 16 vCPUs (AMD EPYC).", "HSE06 band edges of a bulk crystal in our DFT code, 2 runs (4 to 10 atoms): 6 to 10 s each on 16 vCPUs (AMD EPYC).", "r²SCAN+rVV10 relaxation of a slab in our DFT code, 3 runs (52 to 132 atoms): 48 to 332 s each on 16 vCPUs (AMD EPYC).", "r²SCAN+rVV10 single point of a slab in our DFT code, 3 runs (52 to 132 atoms): 24 to 116 s each on 16 vCPUs (AMD EPYC)."]}